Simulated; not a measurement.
{"material": "P4₂/ncm AuI(001) on P4/nmm SrHBr(001)", "family": "junctions of semiconductors and insulators", "design": {"substrate": "SrHBr", "film": "AuI", "fit": 1}, "method": "One abrupt interface between two stoichiometric slabs in vacuum, at 0 K, with the film strained to the substrate. Indices are on the axes of each space group's standard setting. Each crystal was relaxed beforehand in r²SCAN+rVV10 in VASP. The learned potential PET-MAD ranked its faces and endings, and with D3 chose the arrangement, and but for magnetic metals and some other magnets set the film's thinning and inner displacements and each slab's far face, which DFT holds as they are. r²SCAN+rVV10 in our DFT code (PAW, 480 eV, dipole correction) relaxed up to 6 Å on each side of the interface, and the same atoms of each slab alone, for up to three pairs of endings. The values are those of the pair with the highest work of separation less the cost of its two cuts, which is the potential's less what the bare slabs gain in DFT. Band edges are those of the unstrained bulk crystals in HSE06, plus any spin–orbit shift from r²SCAN in VASP, lined up by the atoms' potentials in each slab's middle, and followed to the interface along any field there.", "check_against_measurements": {"summary": "The valence offsets were compared with published measurements on 103 pairs, whatever face was measured, and the conduction offsets on 40, many of them derived from measured gaps. They were 0.91 and 0.93 eV off (root mean square). Half of the valence offsets were within 0.38 eV, but 19 missed by over 1 eV, and the worst by 3.9 eV. Sorted afterwards, those with a face that is said to be made neutral by a partly filled plane, or with a warning of a field, did no better than predicting no change, and those with a gap of over 6 eV were about 1.2 eV off. The work and the dipole are unchecked. About a fifth of the library was added after this comparison: most of its magnets, ordered alloys and semimetals, every crystal of over 24 atoms, and those with Pr, Nd or a noble gas.", "properties": {"valence offset": {"bar": "missed, with a mean error in a change of 0.92 eV, against a bar of 0.35 and 1.76 for predicting no change", "least_change_taken_as_resolved": "0.95 eV"}, "conduction offset": {"bar": "missed, with a mean error in a change of 0.70 eV, against a bar of 0.35 and 1.42 for predicting no change", "least_change_taken_as_resolved": "0.95 eV"}}}, "warnings": ["Nothing tests how far the two crystals would react in time, or whether this interface could be grown. Other faces, endings or oxygen contents can give very different values."], "substrate": {"formula": "SrHBr", "space_group": "P4/nmm", "lattice_lengths_A": [4.213, 4.213, 7.243], "face": "(001)", "cells_in_the_ending": 1, "outer_planes_before_relaxing": "Br, Sr at 1.2 Å, H₂ at 2.5 Å", "on_the_relaxed_bare_face": "each element's outermost atom lies at a depth of 0.0 Å for Br, 1.3 Å for Sr and 2.6 Å for H", "hse06_gap_eV": 4.78, "r2scan_rvv10_gap_without_spin_orbit_coupling_eV": 4.16, "spin_orbit_coupling_included": true, "bare_ionisation_energy_eV": 6.96, "bare_electron_affinity_eV": 2.19}, "film": {"formula": "AuI", "space_group": "P4_2/ncm", "lattice_lengths_A": [4.278, 4.278, 13.999], "face": "(001)", "cells_in_the_ending": 1, "outer_planes_before_relaxing": "I, Au₂ at 2.1 Å", "on_the_relaxed_bare_face": "each element's outermost atom lies at a depth of 0.0 Å for I and 2.2 Å for Au", "note": "The lattice lengths are the unstrained crystal's, and the bare levels the strained film's.", "hse06_gap_eV": 2.1, "r2scan_rvv10_gap_without_spin_orbit_coupling_eV": 1.67, "spin_orbit_coupling_included": true, "bare_ionisation_energy_eV": 5.15, "bare_electron_affinity_eV": 3.05}, "fit": "1 cell of AuI(001) on 1 of SrHBr(001), with [010] along [100], in 17.8 Å² and 30 atoms; the film is strained by −1.5% and −1.5% in the plane and +1.6% along its normal", "values": {"valence_offset_eV": 1.25, "conduction_offset_eV": -1.42, "work_of_separation_J_per_m2": 0.23, "shortest_distance_across_A": 3.98, "interface_dipole_eV": -0.56, "alignment": "straddling (type I), with the lower conduction edge in AuI and the higher valence edge in AuI"}, "standard_errors": {}, "definitions": {"valence_offset_eV": "The film's valence edge less the substrate's.", "conduction_offset_eV": "The film's conduction edge less the substrate's.", "work_of_separation_J_per_m2": "The energy to part the interface into two relaxed slabs, with the film still strained.", "shortest_distance_across_A": "The shortest distance between an atom of the substrate and one of the film.", "interface_dipole_eV": "How far joining raises the film's levels against the substrate's, from where a common vacuum level puts them."}, "search": ["the learned potential PET-MAD, with D3's dispersion, relaxed 32 placings, and has a work of separation of 0.32 J/m² for this one", "SrHBr ends, before relaxing and in one cell of its face, in Br, Sr at 1.2 Å, H₂ at 2.5 Å", "AuI ends, before relaxing and in one cell of its face, in I, Au₂ at 2.1 Å"], "other_endings": [], "bonding": "shortest distance across 3.98 Å (I–Sr, the film's atom first); contacts within 1.17 times their covalent radii and 0.7 Å of both atoms' shortest: none", "structure": {"cell_A": [[4.213, 0.0, 0.0], [0.0, 4.213, 0.0], [0.0, 0.0, 56.0]], "symbols": "Br Sr H H Sr Br Br Sr H H Sr Br Br Sr H H Sr Br I Au Au I I Au Au I I Au Au I", "substrate_atoms": 18, "positions_from_the_learned_potential_A": [[2.11, 0.0, 7.55], [0.0, 2.11, 8.83], [0.0, 0.0, 10.17], [2.1, 2.11, 10.17], [2.1, 0.0, 11.52], [0.0, 2.11, 12.69], [2.11, 0.0, 14.89], [0.0, 2.11, 16.05], [0.0, 0.0, 17.41], [2.11, 2.11, 17.41], [2.11, 0.0, 18.77], [0.0, 2.11, 19.94], [2.11, 0.0, 22.13], [0.0, 2.11, 23.35], [0.0, 0.0, 24.65], [2.11, 2.11, 24.65], [2.11, 0.0, 26.01], [0.01, 2.11, 27.14], [0.01, 2.13, 48.45], [3.17, 1.08, 46.26], [1.06, 3.18, 46.26], [2.11, 0.03, 44.07], [0.02, 2.12, 41.31], [3.18, 3.18, 39.14], [1.08, 1.07, 39.14], [2.13, 0.01, 36.97], [0.01, 2.12, 34.23], [3.17, 1.07, 32.04], [1.06, 3.16, 32.04], [2.11, 0.01, 29.84]], "relaxed_positions_A": [[2.11, 0.0, 7.55], [0.0, 2.11, 8.83], [0.0, 0.0, 10.17], [2.1, 2.11, 10.17], [2.1, 0.0, 11.52], [0.0, 2.11, 12.69], [2.11, 0.0, 14.89], [0.0, 2.11, 16.05], [0.0, 0.0, 17.41], [2.11, 2.11, 17.41], [2.11, 0.0, 18.77], [0.0, 2.11, 19.94], [2.11, 0.0, 22.13], [0.0, 2.11, 23.29], [0.0, 0.0, 24.62], [2.11, 2.11, 24.62], [2.11, 0.0, 25.96], [0.0, 2.11, 27.18], [0.01, 2.13, 48.52], [3.16, 1.08, 46.33], [1.05, 3.18, 46.33], [2.11, 0.03, 44.15], [0.01, 2.12, 41.39], [3.17, 3.18, 39.22], [1.07, 1.07, 39.21], [2.12, 0.01, 37.04], [0.01, 2.12, 34.28], [3.18, 1.07, 32.1], [1.05, 3.16, 32.1], [2.11, 0.01, 29.94]], "largest_force_eV_per_A": 0.065}, "run_times": ["structure search with the learned potential PET-MAD and D3 (30 atoms): 85 s on 16 vCPUs (AMD EPYC).", "r²SCAN+rVV10 potentials and edges of a bulk crystal in our DFT code, 2 runs (6 to 8 atoms): 4 to 5 s each on 16 vCPUs (AMD EPYC).", "HSE06 band edges of a bulk crystal in our DFT code, 2 runs (6 to 8 atoms): 7 to 18 s each on 16 vCPUs (AMD EPYC).", "r²SCAN+rVV10 relaxation of a slab in our DFT code, 3 runs (12 to 30 atoms): 21 to 47 s each on 16 vCPUs (AMD EPYC).", "r²SCAN+rVV10 single point of a slab in our DFT code, 3 runs (12 to 30 atoms): 10 to 33 s each on 16 vCPUs (AMD EPYC)."]}